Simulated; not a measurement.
{"formula": "Y2B5", "space_group": "C2/c", "property": "plasma frequency and Fermi velocity", "method": {"name": "r²SCAN", "program": "The DFT code and BoltzTraP2 26.3.1", "known_error": "In our tests on 28 metals, its plasma frequencies missed the measured ones by 13% in the median and were mostly too high, most of all in the magnets Fe and FeSn, at 1.7 and 2.6 times the measured."}, "notes": ["BoltzTraP2 interpolated the bands from 1271 irreducible k-points. The sums over the Fermi surface are at 300 K, without spin–orbit coupling. The plasma frequency is Drude's, unscreened. All electrons are taken to have one mean free path λ, which isn't calculated. Correlations that make electrons heavier are left out."], "structure": {"cell": {"a": 14.611, "b": 7.094, "c": 7.135, "beta": 107.7}, "sites": [["Y", "8f", 0.1192, 0.0583, 0.2263], ["Y", "8f", 0.1202, 0.4327, 0.6101], ["B", "8f", 0.0393, 0.2419, 0.8601], ["B", "8f", 0.1581, 0.2484, 0.9428], ["B", "8f", 0.2486, 0.2878, 0.1725], ["B", "8f", 0.2506, 0.0764, 0.0384], ["B", "8f", 0.2486, 0.3394, 0.4095]], "relaxed_in": "r²SCAN", "starting_structure": "a guess, made by putting other elements into another crystal's structure, and relaxing or resizing it with learned potentials"}, "values": {"plasma_frequency_eV": 2.01, "rms_fermi_velocity_1e5_m_per_s": 3.24, "resistivity_times_mean_free_path_1e-16_ohm_m2": 41.9, "lowest_plasma_frequency_eV": 1.88, "highest_plasma_frequency_eV": 2.14, "resistivity_times_mean_free_path_along_best_axis_1e-16_ohm_m2": 37.0, "resistivity_times_mean_free_path_along_worst_axis_1e-16_ohm_m2": 46.2}, "ground_state": {"method": "r²SCAN", "program": "dft", "energy_above_hull_meV_per_atom": 11, "magnetic_order": "none"}, "notes_on_the_results": {"notes": ["The plasma frequency is 2.14 eV at 15° from c, 2.01 along b and 1.88 at 15° from the normal to the bc plane, with a root mean square of 2.01. On their own k-mesh, these sums have 0.19 states per eV and atom at the Fermi level.", "The resistivity times λ is 37.0 × 10⁻¹⁶ Ω m² at 9° from c, 43.6 along b and 46.2 at 9° from the normal to the bc plane, with a harmonic mean of 41.9.", "The remaining notes are on the crystal's structure and ground state.", "The crystal lies 11 meV per atom above another structure of this formula, one built by analogy with a form of Gd₂B₅, in space group P2_1/c."]}, "run_times": {"this_property": ["r²SCAN single point with band energies, 7 runs (28 atoms, 147 k-points): from 20 s (bands at 72 k-points) to 1.8 min (bands at 1,271 k-points) on 16 vCPUs (AMD EPYC), summing to 5.7 min.", "BoltzTraP2, band interpolation and Boltzmann transport, 4 runs (28 atoms, 6 bands): from 2 s (72 irreducible k-points) to 7 s (1,271 irreducible k-points) on 4 vCPUs (Intel Xeon), summing to 13 s.", "Together these used 92 vCPU-minutes."]}}